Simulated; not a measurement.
{"formula": "LuTc4Ge2", "space_group": "Cmmm", "property": "plasma frequency and Fermi velocity", "method": {"name": "r²SCAN", "program": "The DFT code and BoltzTraP2 26.3.1", "known_error": "In our tests on 28 metals, its plasma frequencies missed the measured ones by 13% in the median and were mostly too high, most of all in the magnets Fe and FeSn, at 1.7 and 2.6 times the measured."}, "notes": ["BoltzTraP2 interpolated the bands from 774 irreducible k-points. The sums over the Fermi surface are at 300 K, without spin–orbit coupling. The plasma frequency is Drude's, unscreened. All electrons are taken to have one mean free path λ, which isn't calculated. Correlations that make electrons heavier are left out."], "structure": {"cell": {"a": 4.1, "b": 14.083, "c": 4.065}, "sites": [["Lu", "2a", 0, 0, 0], ["Tc", "4i", 0, 0.3019, 0], ["Tc", "4j", 0, 0.1935, 0.5], ["Ge", "4j", 0, 0.4135, 0.5]], "relaxed_in": "r²SCAN", "starting_structure": "a guess, made by putting other elements into another crystal's structure, and relaxing or resizing it with learned potentials"}, "values": {"plasma_frequency_eV": 3.73, "rms_fermi_velocity_1e5_m_per_s": 3.46, "resistivity_times_mean_free_path_1e-16_ohm_m2": 13.3, "lowest_plasma_frequency_eV": 2.15, "highest_plasma_frequency_eV": 4.36, "resistivity_times_mean_free_path_along_best_axis_1e-16_ohm_m2": 9.75, "resistivity_times_mean_free_path_along_worst_axis_1e-16_ohm_m2": 33.7}, "ground_state": {"method": "r²SCAN", "program": "dft", "energy_above_hull_meV_per_atom": 0, "magnetic_order": "none"}, "notes_on_the_results": {"notes": ["The plasma frequency is 4.36 eV along a, 4.24 along c and 2.15 along b, with a root mean square of 3.73. On their own k-mesh, these sums have 0.74 states per eV and atom at the Fermi level.", "The resistivity times λ is 9.75 × 10⁻¹⁶ Ω m² along a, 10.8 along c and 33.7 along b, with a harmonic mean of 13.3."]}, "run_times": {"this_property": ["r²SCAN single point with band energies (7 atoms, 400 k-points, bands at 132 k-points): 28 s on 4 vCPUs (Intel Xeon).", "r²SCAN single point with band energies, 4 runs (7 atoms, 400 k-points): from 14 s (bands at 774 k-points) to 19 s (bands at 290 k-points) on 16 vCPUs (Intel Xeon), summing to 66 s.", "BoltzTraP2, band interpolation and Boltzmann transport, 3 runs (7 atoms, 7 bands): from 5 s (132 irreducible k-points) to 8 s (774 irreducible k-points) on 4 vCPUs (AMD EPYC), summing to 18 s.", "Together these used 21 vCPU-minutes."]}}